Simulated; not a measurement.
{"formula": "VRh3In2", "space_group": "P4/mmm", "property": "Bader charges", "method": {"name": "r²SCAN, with Bader's analysis of the density", "program": "our DFT code", "known_error": "In our tests on over 100 crystals, our DFT code's and VASP's mean charges of an element differed by 0.01 e in the median, and by about 0.3 e at most, in perchlorates, where our DFT code's match a calculation with all the electrons."}, "notes": ["Sites are numbered by element in the order of the structure's list, and are given only where an element's atoms differ by 0.05 e or more.", "A range is over the atoms of one site, which the magnetic order or its distortion makes unlike.", "A Bader charge is not an oxidation state: in a salt it's usually smaller, and in an alloy it also counts how the atoms share the space.", "Our own script averages the atoms' charges, and gives any maximum of the density on a bond between two like atoms of a non-metal or metalloid to those atoms.", "Electrons between the atoms, as in an electride, count as an atom's unless the density has a maximum there.", "The remaining notes are on the crystal's structure and ground state.", "r²SCAN can give a metal moments that are too large, or that the real one lacks, and can choose the wrong order."], "caution": "The crystal's structure or ground state is in some doubt; see the notes after the results.", "values": {"mean_charges_e": {"V": 1.21, "Rh": -0.81, "In": 0.62}, "charges_of_unlike_sites_e": {"Rh1": -0.67, "Rh2": {"from": -0.91, "to": -0.85}}, "mean_basin_volumes_Å3": {"V": 9.7, "Rh": 17.8, "In": 15.1}}, "structure": {"cell": {"a": 2.995, "c": 10.408}, "sites": [["V", "1a", 0, 0, 0], ["Rh", "1d", 0.5, 0.5, 0.5], ["Rh", "2h", 0.5, 0.5, 0.1466], ["In", "2g", 0, 0, 0.3273]], "relaxed_in": "r²SCAN", "starting_structure": "a guess, made by putting other elements into a known structure and scaling its cell"}, "ground_state": {"method": "r²SCAN", "program": "our DFT code", "energy_above_hull_meV_per_atom": 35, "magnetic_order": "antiferromagnetic"}, "notes_on_the_results": {"notes": ["The remaining notes are on the crystal's structure and ground state.", "The crystal's relaxation moved far from the starting structure.", "In its magnetic order, a distortion strains the crystal by up to 0.2% and shifts atoms by up to 0.10 Å, which is averaged out in the structure that is given."]}, "run_times": {"this_property": ["Our DFT code, r²SCAN single point with Bader charges (24 atoms, 288 k-points, spin-polarised): 76 s on 16 vCPUs (AMD EPYC)."]}}